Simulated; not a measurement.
{"series": "Wet etching by H₃PO₄ with H₃O⁺, with 3 further water molecules: SiF–NHSiH₃, with F or NHSiH₃ on the centre", "what_changes": "the number of NHSiH₃ groups on the centre", "about": "These values are gathered from the members' own records, and the series may have further members that aren't given here. A pair of members is compared in the methods that have both. The methods disagree on it if two put it in opposite orders, each by more than any stated margin, and it's otherwise too close to tell if one is within that margin. Signs are counted likewise. A percentage is null where the mean size is within the margin. Agreement between methods doesn't show that they're right.", "quantities": [{"quantity": "the free-energy barrier at 25 °C, in kJ/mol, as the largest rise from the separate reactants, their complex or an intermediate", "methods_and_checks": ["Each cluster is a free molecule, whose name gives the bond that breaks after a dash, or as atoms 1 and 2 of its SMILES, and one step's rate isn't a film's etch rate. The functionals' values are def2-TZVPD single points by PySCF 2.15.1, in SMD water unless another continuum is named, on B3LYP-D4's structures, which a learned potential proposed, and with B3LYP-D4's vibrations. Any CCSD(T) is Psi4 1.11's DLPNO, with MP2's correction to the basis limit and ωB97M-V's solvation. The separate reactants are the cluster alone, and the etchant with its waters, each at 1 mol/L but for water, which is pure. Every method's barrier is along the path whose top is the lowest found by ωB97M-V, though it may start from a minimum beside that path, and every method's highest free energy is on that same path, which needn't be the lowest by the other methods. These calculations missed their check against measurements. ωB97M-V's barriers are 13 kJ/mol (17%) off on average for molecules in water, and order 49 of 53 clearly different pairs rightly, but its differences are about as far off as the measured ones are large. Against films' etch rates it's 27 kJ/mol (30%) off for Si, Ge and their compounds, and 44 (54%) too low for metals' oxides. It orders only 24 of 35 clear pairs of films rightly, and wrongly makes nitride faster than silica in dilute HF, and Ge slower than Si in H₂O₂.", "The etchant's parts start together, and the cost of bringing them together from a dilute bath is left out."], "members": [{"member": "SiF₃–NHSiH₃", "note": "Associative. Its zero leaves out the coming together of H₃PO₄ and H₃O⁺ from a dilute bath, whose free energy is +10 kJ/mol by ωB97M-V at 1 mol/L, from three waters round each.", "ωB97M-V": 53.8, "PBE0-D3(BJ)": 54.6, "r²SCAN-D4": 53.1, "LC-ωPBE-D3(BJ)": 59.1, "ωB97M-V in C-PCM": 71.5}, {"member": "Si(NHSiH₃)F₂–NHSiH₃", "note": "Associative. Its zero leaves out the coming together of H₃PO₄ and H₃O⁺ from a dilute bath, whose free energy is +10 kJ/mol by ωB97M-V at 1 mol/L, from three waters round each. Its record lists a doubt.", "ωB97M-V": 56.3, "PBE0-D3(BJ)": 54.1, "r²SCAN-D4": 55.4, "LC-ωPBE-D3(BJ)": 59.0, "ωB97M-V in C-PCM": 62.8}, {"member": "Si(NHSiH₃)₂F–NHSiH₃", "note": "Associative. Its zero leaves out the coming together of H₃PO₄ and H₃O⁺ from a dilute bath, whose free energy is +10 kJ/mol by ωB97M-V at 1 mol/L, from three waters round each.", "ωB97M-V": 34.6, "PBE0-D3(BJ)": 34.4, "r²SCAN-D4": 35.9, "LC-ωPBE-D3(BJ)": 35.4, "ωB97M-V in C-PCM": 48.9}], "agreement": {"margin": 4.0, "all methods": {"on_each_member's_sign": {"agree": 3, "disagree": 0}, "on_each_pair's_order": {"agree": 2, "disagree": 0, "too_close_to_tell": 1}}, "PBE0-D3(BJ) against ωB97M-V": {"on_each_member's_sign": {"agree": 3, "disagree": 0}, "on_each_pair's_order": {"agree": 2, "disagree": 0, "too_close_to_tell": 1}, "mean_difference": -0.533, "mean_absolute_difference_as_percent_of_the_mean_size": 2.2, "mean_absolute_difference_in_changes_between_members_as_percent_of_their_mean_size": 13.8}, "r²SCAN-D4 against ωB97M-V": {"on_each_member's_sign": {"agree": 3, "disagree": 0}, "on_each_pair's_order": {"agree": 2, "disagree": 0, "too_close_to_tell": 1}, "mean_difference": -0.1, "mean_absolute_difference_as_percent_of_the_mean_size": 2.0, "mean_absolute_difference_in_changes_between_members_as_percent_of_their_mean_size": 10.1}, "LC-ωPBE-D3(BJ) against ωB97M-V": {"on_each_member's_sign": {"agree": 3, "disagree": 0}, "on_each_pair's_order": {"agree": 2, "disagree": 0, "too_close_to_tell": 1}, "mean_difference": 2.93, "mean_absolute_difference_as_percent_of_the_mean_size": 6.1, "mean_absolute_difference_in_changes_between_members_as_percent_of_their_mean_size": 20.7}, "ωB97M-V in C-PCM against ωB97M-V": {"on_each_member's_sign": {"agree": 3, "disagree": 0}, "on_each_pair's_order": {"agree": 2, "disagree": 0, "too_close_to_tell": 1}, "mean_difference": 12.8, "mean_absolute_difference_as_percent_of_the_mean_size": 26.6, "mean_absolute_difference_in_changes_between_members_as_percent_of_their_mean_size": 51.6}}}, {"quantity": "the path's highest free energy above the separate reactants at 25 °C, in kJ/mol", "methods_and_checks": ["Each cluster is a free molecule, whose name gives the bond that breaks after a dash, or as atoms 1 and 2 of its SMILES, and one step's rate isn't a film's etch rate. The functionals' values are def2-TZVPD single points by PySCF 2.15.1, in SMD water unless another continuum is named, on B3LYP-D4's structures, which a learned potential proposed, and with B3LYP-D4's vibrations. Any CCSD(T) is Psi4 1.11's DLPNO, with MP2's correction to the basis limit and ωB97M-V's solvation. The separate reactants are the cluster alone, and the etchant with its waters, each at 1 mol/L but for water, which is pure. Every method's barrier is along the path whose top is the lowest found by ωB97M-V, though it may start from a minimum beside that path, and every method's highest free energy is on that same path, which needn't be the lowest by the other methods. These calculations missed their check against measurements. ωB97M-V's barriers are 13 kJ/mol (17%) off on average for molecules in water, and order 49 of 53 clearly different pairs rightly, but its differences are about as far off as the measured ones are large. Against films' etch rates it's 27 kJ/mol (30%) off for Si, Ge and their compounds, and 44 (54%) too low for metals' oxides. It orders only 24 of 35 clear pairs of films rightly, and wrongly makes nitride faster than silica in dilute HF, and Ge slower than Si in H₂O₂.", "The etchant's parts start together, and the cost of bringing them together from a dilute bath is left out."], "members": [{"member": "SiF₃–NHSiH₃", "ωB97M-V": 46.0, "PBE0-D3(BJ)": 42.3, "r²SCAN-D4": 40.0, "LC-ωPBE-D3(BJ)": 45.4, "ωB97M-V in C-PCM": 71.5}, {"member": "Si(NHSiH₃)F₂–NHSiH₃", "ωB97M-V": 56.3, "PBE0-D3(BJ)": 54.1, "r²SCAN-D4": 55.4, "LC-ωPBE-D3(BJ)": 59.0, "ωB97M-V in C-PCM": 62.8}, {"member": "Si(NHSiH₃)₂F–NHSiH₃", "ωB97M-V": 34.6, "PBE0-D3(BJ)": 34.4, "r²SCAN-D4": 35.9, "LC-ωPBE-D3(BJ)": 35.4, "ωB97M-V in C-PCM": 48.9}], "agreement": {"margin": 4.0, "all methods": {"on_each_member's_sign": {"agree": 3, "disagree": 0}, "on_each_pair's_order": {"agree": 2, "disagree": 1}}, "PBE0-D3(BJ) against ωB97M-V": {"on_each_member's_sign": {"agree": 3, "disagree": 0}, "on_each_pair's_order": {"agree": 3, "disagree": 0}, "mean_difference": -2.03, "mean_absolute_difference_as_percent_of_the_mean_size": 4.5, "mean_absolute_difference_in_changes_between_members_as_percent_of_their_mean_size": 16.1}, "r²SCAN-D4 against ωB97M-V": {"on_each_member's_sign": {"agree": 3, "disagree": 0}, "on_each_pair's_order": {"agree": 3, "disagree": 0}, "mean_difference": -1.87, "mean_absolute_difference_as_percent_of_the_mean_size": 6.0, "mean_absolute_difference_in_changes_between_members_as_percent_of_their_mean_size": 33.6}, "LC-ωPBE-D3(BJ) against ωB97M-V": {"on_each_member's_sign": {"agree": 3, "disagree": 0}, "on_each_pair's_order": {"agree": 3, "disagree": 0}, "mean_difference": 0.967, "mean_absolute_difference_as_percent_of_the_mean_size": 3.0, "mean_absolute_difference_in_changes_between_members_as_percent_of_their_mean_size": 15.2}, "ωB97M-V in C-PCM against ωB97M-V": {"on_each_member's_sign": {"agree": 3, "disagree": 0}, "on_each_pair's_order": {"agree": 2, "disagree": 1}, "mean_difference": 15.4, "mean_absolute_difference_as_percent_of_the_mean_size": 33.8, "mean_absolute_difference_in_changes_between_members_as_percent_of_their_mean_size": 87.6}}}]}